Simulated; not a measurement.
{"series": "Diffusion of S in place of Co, with one Co vacancy, along grain boundaries of CoAl (CsCl type)", "what_changes": "the boundary", "about": "These values are gathered from the members' own records, and the series may have further members that aren't given here. A pair of members is compared in the methods that have both. The methods disagree on it if two put it in opposite orders, each by more than any stated margin, and it's otherwise too close to tell if one is within that margin. Signs are counted likewise. A percentage is null where the mean size is within the margin. Agreement between methods doesn't show that they're right.", "quantities": [{"quantity": "migration barrier in the easiest direction, in eV", "methods_and_checks": ["Each migration barrier counts from the lowest state in its own cell, so a boundary that binds the mover can have a higher one than the crystal and still carry more. A migration barrier leaves out the cost of forming the defect. Antisites weren't sought beside a guest, while one of the host's own defects stands for any small group that was found with that atom less or more. Too few measurements could be compared to pass or fail our migration barriers in conducting compounds. The mean error of r²SCAN was 1.56 eV for 3 loosely measured activation energies of guests in films of TiN (205% of their size, with all of ours too high). Such measurements disagree widely, and a film may have open gaps between its grains."], "members": [{"member": "Σ3 (112)[1-10] symmetric tilt boundary"}, {"member": "Σ5 (310)[001] symmetric tilt boundary"}, {"member": "Σ9 (221)[1-10] symmetric tilt boundary"}]}, {"quantity": "segregation energy of the lowest state, in eV (negative where it's bound)", "methods_and_checks": ["Each migration barrier counts from the lowest state in its own cell, so a boundary that binds the mover can have a higher one than the crystal and still carry more. A migration barrier leaves out the cost of forming the defect. Antisites weren't sought beside a guest, while one of the host's own defects stands for any small group that was found with that atom less or more. Too few measurements could be compared to pass or fail our migration barriers in conducting compounds. The mean error of r²SCAN was 1.56 eV for 3 loosely measured activation energies of guests in films of TiN (205% of their size, with all of ours too high). Such measurements disagree widely, and a film may have open gaps between its grains. "], "members": [{"member": "Σ3 (112)[1-10] symmetric tilt boundary"}, {"member": "Σ5 (310)[001] symmetric tilt boundary"}, {"member": "Σ9 (221)[1-10] symmetric tilt boundary"}]}, {"quantity": "migration barrier in the easiest direction less the perfect crystal's, in eV", "methods_and_checks": ["Each migration barrier counts from the lowest state in its own cell, so a boundary that binds the mover can have a higher one than the crystal and still carry more. A migration barrier leaves out the cost of forming the defect. Antisites weren't sought beside a guest, while one of the host's own defects stands for any small group that was found with that atom less or more. Too few measurements could be compared to pass or fail our migration barriers in conducting compounds. The mean error of r²SCAN was 1.56 eV for 3 loosely measured activation energies of guests in films of TiN (205% of their size, with all of ours too high). Such measurements disagree widely, and a film may have open gaps between its grains."], "members": [{"member": "Σ3 (112)[1-10] symmetric tilt boundary"}, {"member": "Σ5 (310)[001] symmetric tilt boundary"}, {"member": "Σ9 (221)[1-10] symmetric tilt boundary"}]}, {"quantity": "activation energy of that mover's dilute flux in the easiest direction less the perfect crystal's, in eV (with the segregation energy counted)", "methods_and_checks": ["Each migration barrier counts from the lowest state in its own cell, so a boundary that binds the mover can have a higher one than the crystal and still carry more. A migration barrier leaves out the cost of forming the defect. Antisites weren't sought beside a guest, while one of the host's own defects stands for any small group that was found with that atom less or more. Too few measurements could be compared to pass or fail our migration barriers in conducting compounds. The mean error of r²SCAN was 1.56 eV for 3 loosely measured activation energies of guests in films of TiN (205% of their size, with all of ours too high). Such measurements disagree widely, and a film may have open gaps between its grains. "], "members": [{"member": "Σ3 (112)[1-10] symmetric tilt boundary"}, {"member": "Σ5 (310)[001] symmetric tilt boundary"}, {"member": "Σ9 (221)[1-10] symmetric tilt boundary"}]}]}